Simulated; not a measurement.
{"material": "I-4 ZnAl₂Te₄(100) on P6₃/mmc MoSe₂(0001)", "family": "junctions of semiconductors and insulators", "design": {"substrate": "MoSe2", "film": "ZnAl2Te4", "fit": 1}, "method": "One abrupt interface between two stoichiometric slabs in vacuum, at 0 K, with the film strained to the substrate. Indices are on the axes of each space group's standard setting. Each crystal was relaxed beforehand in r²SCAN+rVV10 in VASP. The learned potential PET-MAD ranked its faces and endings, and with D3 chose the arrangement, and but for magnetic metals and some other magnets set the film's thinning and inner displacements and each slab's far face, which DFT holds as they are. r²SCAN+rVV10 in our DFT code (PAW, 480 eV, dipole correction) relaxed up to 6 Å on each side of the interface, and the same atoms of each slab alone, for up to three pairs of endings. The values are those of the pair with the highest work of separation less the cost of its two cuts, which is the potential's less what the bare slabs gain in DFT. Band edges are those of the unstrained bulk crystals in HSE06, plus any spin–orbit shift from r²SCAN in VASP, lined up by the atoms' potentials in each slab's middle, and followed to the interface along any field there.", "check_against_measurements": {"summary": "The valence offsets were compared with published measurements on 103 pairs, whatever face was measured, and the conduction offsets on 40, many of them derived from measured gaps. They were 0.91 and 0.93 eV off (root mean square). Half of the valence offsets were within 0.38 eV, but 19 missed by over 1 eV, and the worst by 3.9 eV. Sorted afterwards, those with a face that is said to be made neutral by a partly filled plane, or with a warning of a field, did no better than predicting no change, and those with a gap of over 6 eV were about 1.2 eV off. The work and the dipole are unchecked. About a fifth of the library was added after this comparison: most of its magnets, ordered alloys and semimetals, every crystal of over 24 atoms, and those with Pr, Nd or a noble gas.", "properties": {"valence offset": {"bar": "missed, with a mean error in a change of 0.92 eV, against a bar of 0.35 and 1.76 for predicting no change", "least_change_taken_as_resolved": "0.95 eV"}, "conduction offset": {"bar": "missed, with a mean error in a change of 0.70 eV, against a bar of 0.35 and 1.42 for predicting no change", "least_change_taken_as_resolved": "0.95 eV"}}}, "known_limit": "Our DFT code often warns that a k-mesh, which is shifted off Γ, lacks the crystal's symmetry. For 107 bulk crystals with that warning, the HSE06 gaps were within 0.1 eV of VASP's. Its effect on the slabs is untested.", "warnings": ["Nothing tests how far the two crystals would react in time, or whether this interface could be grown. Other faces, endings or oxygen contents can give very different values."], "caution": "Some of these results are doubtful; see the notes after them.", "substrate": {"formula": "MoSe2", "space_group": "P6_3/mmc", "lattice_lengths_A": [3.31, 3.31, 13.126], "face": "(0001)", "cells_in_the_ending": 1, "outer_planes_before_relaxing": "Se, Mo at 1.7 Å", "on_the_relaxed_bare_face": "each element's outermost atom lies at a depth of 0.0 Å for Se and 1.7 Å for Mo", "hse06_gap_eV": 1.4, "r2scan_rvv10_gap_without_spin_orbit_coupling_eV": 1.0, "spin_orbit_coupling_included": true, "bare_ionisation_energy_eV": 5.4, "bare_electron_affinity_eV": 4.0}, "film": {"formula": "ZnAl2Te4", "space_group": "I-4", "lattice_lengths_A": [6.006, 6.006, 11.836], "face": "(100)", "cells_in_the_ending": 1, "outer_planes_before_relaxing": "Te₂, ZnAl₂ at 1.6 Å (the cut goes through a plane of Te₄, and leaves it partly filled, with Te₂)", "on_the_relaxed_bare_face": "each element's outermost atom lies at a depth of 0.0 Å for Te, 1.5 Å for Al and 2.0 Å for Zn", "note": "The lattice lengths are the unstrained crystal's, and the bare levels the strained film's.", "hse06_gap_eV": 2.2, "r2scan_rvv10_gap_without_spin_orbit_coupling_eV": 2.06, "spin_orbit_coupling_included": true, "bare_ionisation_energy_eV": 6.1, "bare_electron_affinity_eV": 3.9}, "fit": "2 cells of ZnAl₂Te₄(100) on 15 of MoSe₂(0001), with [001] along [7-5-20], in 142.3 Å² and 264 atoms; the film is strained by +2.1% and −2.0% in the plane and +0.0% along its normal", "values": {"valence_offset_eV": -0.79, "conduction_offset_eV": 0.0, "work_of_separation_J_per_m2": 0.16, "shortest_distance_across_A": 3.62, "interface_dipole_eV": -0.09, "alignment": "between types I and II, as the two conduction edges are nearly level"}, "standard_errors": {}, "definitions": {"valence_offset_eV": "The film's valence edge less the substrate's.", "conduction_offset_eV": "The film's conduction edge less the substrate's.", "work_of_separation_J_per_m2": "The energy to part the interface into two relaxed slabs, with the film still strained.", "shortest_distance_across_A": "The shortest distance between an atom of the substrate and one of the film.", "interface_dipole_eV": "How far joining raises the film's levels against the substrate's, from where a common vacuum level puts them."}, "search": ["the learned potential PET-MAD, with D3's dispersion, relaxed 32 placings, and has a work of separation of 0.17 J/m² for this one", "MoSe₂ ends, before relaxing and in one cell of its face, in Se, Mo at 1.7 Å", "ZnAl₂Te₄ ends, before relaxing and in one cell of its face, in Te₂, ZnAl₂ at 1.6 Å (the cut goes through a plane of Te₄, and leaves it partly filled, with Te₂)"], "other_endings": [], "bonding": "shortest distance across 3.62 Å (Te–Se, the film's atom first); contacts within 1.17 times their covalent radii and 0.7 Å of both atoms' shortest: none", "structure": {"cell_A": [[-3.31, 11.466, 0.0], [-11.585, -2.867, 0.0], [0.0, 0.0, 60.48]], "symbols": "Se Mo Se Se Mo Se Se Mo Se Se Mo Se Se Mo Se Se Mo Se Se Mo Se Se Mo Se Se Mo Se Se Mo Se Se Mo Se Se Mo Se Se Mo Se Se Mo Se Se Mo Se Se Mo Se Se Mo Se Se Mo Se Se Mo Se Se Mo Se Se Mo Se Se Mo Se Se Mo Se Se Mo Se Se Mo Se Se Mo Se Se Mo Se Se Mo Se Se Mo Se Se Mo Se Se Mo Se Se Mo Se Se Mo Se Se Mo Se Se Mo Se Se Mo Se Se Mo Se Se Mo Se Se Mo Se Se Mo Se Se Mo Se Se Mo Se Se Mo Se Se Mo Se Se Mo Se Se Mo Se Se Mo Se Se Mo Se Se Mo Se Se Mo Se Se Mo Se Se Mo Se Se Mo Se Se Mo Se Se Mo Se Se Mo Se Se Mo Se Se Mo Se Se Mo Se Se Mo Se Te Te Zn Al Al Te Te Te Te Zn Al Al Te Te Te Te Zn Al Al Te Te Te Te Zn Al Al Te Te Te Te Zn Al Al Te Te Te Te Zn Al Al Te Te Te Te Zn Al Al Te Te Te Te Zn Al Al Te Te Te Te Zn Al Al Te Te Te Te Zn Al Al Te Te Te Te Zn Al Al Te Te Te Te Zn Al Al Te Te", "substrate_atoms": 180, "positions_from_the_learned_potential_A": [[-8.27, 0.96, 7.8], [-9.93, 1.91, 9.45], [-8.27, 0.95, 11.1], [-9.93, 1.91, 14.39], [-8.27, 0.96, 16.05], [-9.93, 1.91, 17.7], [-8.27, 0.96, 20.95], [-9.93, 1.91, 22.61], [-8.27, 0.96, 24.27], [-9.93, 1.9, 27.56], [-8.28, 0.95, 29.22], [-9.94, 1.91, 30.87], [-9.93, 3.82, 7.8], [-11.58, 4.78, 9.45], [-9.93, 3.82, 11.1], [-11.58, 4.78, 14.39], [-9.93, 3.82, 16.05], [-11.58, 4.78, 17.7], [-9.93, 3.82, 20.95], [-11.58, 4.78, 22.61], [-9.93, 3.82, 24.27], [-11.59, 4.77, 27.54], [-9.93, 3.82, 29.21], [-11.61, 4.77, 30.83], [-11.58, 6.69, 7.8], [-13.24, 7.64, 9.45], [-11.58, 6.69, 11.1], [-13.24, 7.64, 14.39], [-11.58, 6.69, 16.05], [-13.24, 7.64, 17.7], [-11.58, 6.69, 20.95], [-13.24, 7.64, 22.61], [-11.58, 6.69, 24.27], [-13.24, 7.65, 27.55], [-11.58, 6.68, 29.19], [-13.23, 7.63, 30.84], [-4.96, 0.96, 7.8], [-6.62, 1.91, 9.45], [-4.96, 0.95, 11.1], [-6.62, 1.91, 14.39], [-4.96, 0.96, 16.05], [-6.62, 1.91, 17.7], [-4.96, 0.96, 20.95], [-6.62, 1.91, 22.61], [-4.96, 0.96, 24.27], [-6.63, 1.91, 27.56], [-4.97, 0.96, 29.21], [-6.63, 1.91, 30.87], [-6.62, 3.82, 7.8], [-8.27, 4.78, 9.45], [-6.62, 3.82, 11.1], [-8.27, 4.78, 14.39], [-6.62, 3.82, 16.05], [-8.27, 4.78, 17.7], [-6.62, 3.82, 20.95], [-8.27, 4.78, 22.61], [-6.62, 3.82, 24.27], [-8.28, 4.77, 27.56], [-6.63, 3.82, 29.21], [-8.28, 4.78, 30.86], [-8.27, 6.69, 7.8], [-9.93, 7.64, 9.45], [-8.27, 6.69, 11.1], [-9.93, 7.64, 14.39], [-8.27, 6.69, 16.05], [-9.93, 7.64, 17.7], [-8.27, 6.69, 20.95], [-9.93, 7.64, 22.61], [-8.27, 6.69, 24.27], [-9.93, 7.65, 27.55], [-8.28, 6.69, 29.2], [-9.94, 7.63, 30.86], [-9.93, 9.55, 7.8], [-8.27, -0.96, 9.45], [-9.93, 9.55, 11.1], [-8.27, -0.96, 14.39], [-9.93, 9.56, 16.05], [-8.27, -0.96, 17.7], [-9.93, 9.56, 20.95], [-8.27, -0.96, 22.61], [-9.93, 9.56, 24.27], [-8.28, -0.95, 27.56], [-9.94, 9.55, 29.21], [-8.28, -0.97, 30.87], [-1.65, 0.96, 7.8], [-3.31, 1.91, 9.45], [-1.65, 0.95, 11.1], [-3.31, 1.91, 14.39], [-1.66, 0.96, 16.05], [-3.31, 1.91, 17.7], [-1.66, 0.96, 20.95], [-3.31, 1.91, 22.61], [-1.66, 0.96, 24.27], [-3.32, 1.91, 27.56], [-1.66, 0.95, 29.21], [-3.32, 1.91, 30.87], [-3.31, 3.82, 7.8], [-4.96, 4.78, 9.45], [-3.31, 3.82, 11.1], [-4.96, 4.78, 14.39], [-3.31, 3.82, 16.05], [-4.96, 4.78, 17.7], [-3.31, 3.82, 20.95], [-4.96, 4.78, 22.61], [-3.31, 3.82, 24.27], [-4.97, 4.77, 27.56], [-3.32, 3.82, 29.21], [-4.97, 4.78, 30.86], [-4.96, 6.69, 7.8], [-6.62, 7.64, 9.45], [-4.96, 6.69, 11.1], [-6.62, 7.64, 14.39], [-4.96, 6.69, 16.05], [-6.62, 7.64, 17.7], [-4.96, 6.69, 20.95], [-6.62, 7.64, 22.61], [-4.96, 6.69, 24.27], [-6.63, 7.64, 27.56], [-4.97, 6.69, 29.21], [-6.63, 7.64, 30.86], [-6.62, 9.55, 7.8], [-4.96, -0.96, 9.45], [-6.62, 9.55, 11.1], [-4.96, -0.96, 14.39], [-6.62, 9.56, 16.05], [-4.96, -0.96, 17.7], [-6.62, 9.56, 20.95], [-4.96, -0.96, 22.61], [-6.62, 9.56, 24.27], [-4.97, -0.95, 27.56], [-6.62, 9.55, 29.2], [-4.97, -0.95, 30.85], [-9.93, -1.91, 7.8], [-11.58, -0.96, 9.45], [-9.93, -1.91, 11.1], [-11.58, -0.96, 14.39], [-9.93, -1.91, 16.05], [-11.58, -0.96, 17.7], [-9.93, -1.91, 20.95], [-11.58, -0.96, 22.61], [-9.93, -1.91, 24.27], [-11.59, -0.96, 27.56], [-9.93, -1.91, 29.21], [-11.59, -0.96, 30.87], [-11.58, 0.96, 7.8], [-1.65, 4.78, 9.45], [-11.58, 0.95, 11.1], [-1.66, 4.78, 14.39], [-11.58, 0.96, 16.05], [-1.66, 4.78, 17.7], [-11.58, 0.96, 20.95], [-1.66, 4.78, 22.61], [-11.58, 0.96, 24.27], [-1.66, 4.76, 27.55], [-11.59, 0.95, 29.22], [-1.67, 4.78, 30.86], [-13.24, 3.82, 7.8], [-3.31, 7.64, 9.45], [-13.24, 3.82, 11.1], [-3.31, 7.64, 14.39], [-13.24, 3.82, 16.05], [-3.31, 7.64, 17.7], [-13.24, 3.82, 20.95], [-3.31, 7.64, 22.61], [-13.24, 3.82, 24.27], [-3.32, 7.64, 27.55], [-13.25, 3.81, 29.19], [-3.31, 7.65, 30.85], [-3.31, 9.55, 7.8], [-4.96, 10.51, 9.45], [-3.31, 9.55, 11.1], [-4.96, 10.51, 14.39], [-3.31, 9.56, 16.05], [-4.96, 10.51, 17.7], [-3.31, 9.56, 20.95], [-4.96, 10.51, 22.61], [-3.31, 9.56, 24.27], [-4.97, 10.51, 27.55], [-3.32, 9.55, 29.19], [-4.97, 10.5, 30.86], [-9.06, -0.43, 52.68], [-6.83, 3.31, 52.59], [-7.67, -1.02, 50.69], [-8.22, 3.95, 50.6], [-5.0, 2.1, 51.18], [-7.69, 6.26, 49.59], [-11.52, 8.13, 49.56], [-9.78, 2.38, 49.35], [-6.1, 0.5, 49.34], [-5.89, 5.05, 47.98], [-4.2, -0.72, 47.98], [-9.61, 7.19, 47.98], [-8.92, -0.22, 46.54], [-6.98, 3.11, 46.52], [-8.47, 8.92, 46.39], [-10.7, 5.43, 46.37], [-7.13, -1.43, 44.98], [-8.75, 4.31, 44.98], [-5.05, 2.16, 44.98], [-7.68, 6.23, 43.54], [-11.54, 8.12, 43.52], [-9.71, 2.47, 43.39], [-6.15, 0.41, 43.37], [-5.89, 5.02, 41.98], [-4.2, -0.7, 41.98], [-9.6, 7.17, 41.98], [-8.92, -0.22, 40.54], [-6.98, 3.11, 40.52], [-8.47, 8.92, 40.38], [-10.7, 5.43, 40.37], [-7.13, -1.39, 39.0], [-8.75, 4.3, 38.98], [-5.04, 2.17, 38.99], [-7.78, 6.28, 37.58], [-11.4, 8.1, 37.56], [-9.71, 2.47, 37.34], [-6.16, 0.45, 37.32], [-5.66, 5.57, 36.28], [-7.75, 10.23, 36.34], [-9.59, 7.13, 35.77], [-8.59, 9.03, 34.32], [-10.56, 5.34, 34.26], [-3.27, 1.01, 52.68], [-12.62, 1.88, 52.59], [-1.88, 0.41, 50.69], [-2.42, 5.39, 50.6], [-10.79, 0.67, 51.18], [-13.48, 4.83, 49.59], [-5.73, 9.57, 49.56], [-3.99, 3.81, 49.35], [-11.89, -0.93, 49.34], [-11.69, 3.61, 47.98], [-9.99, -2.15, 47.98], [-3.82, 8.62, 47.98], [-3.13, 1.21, 46.54], [-12.78, 1.67, 46.52], [-14.26, 7.49, 46.39], [-4.91, 6.86, 46.37], [-1.34, -0.0, 44.98], [-2.96, 5.75, 44.98], [-10.84, 0.72, 44.98], [-13.47, 4.79, 43.54], [-5.74, 9.56, 43.52], [-3.92, 3.9, 43.39], [-11.94, -1.02, 43.37], [-11.68, 3.58, 41.98], [-9.99, -2.14, 41.98], [-3.81, 8.61, 41.98], [-3.13, 1.21, 40.54], [-12.78, 1.67, 40.52], [-14.26, 7.49, 40.38], [-4.91, 6.86, 40.37], [-1.34, 0.03, 39.0], [-2.96, 5.73, 38.98], [-10.83, 0.74, 38.99], [-13.59, 4.84, 37.56], [-5.63, 9.52, 37.57], [-3.92, 3.9, 37.35], [-11.95, -0.98, 37.32], [-11.45, 4.15, 36.28], [-13.55, 8.79, 36.36], [-3.84, 8.53, 35.76], [-14.43, 7.59, 34.34], [-4.79, 6.73, 34.24]], "relaxed_positions_A": [[-8.27, 0.96, 7.8], [-9.93, 1.91, 9.45], [-8.27, 0.95, 11.1], [-9.93, 1.91, 14.39], [-8.27, 0.96, 16.05], [-9.93, 1.91, 17.7], [-8.27, 0.96, 20.95], [-9.93, 1.91, 22.61], [-8.27, 0.96, 24.27], [-9.93, 1.91, 27.54], [-8.28, 0.95, 29.2], [-9.94, 1.91, 30.85], [-9.93, 3.82, 7.8], [-11.58, 4.78, 9.45], [-9.93, 3.82, 11.1], [-11.58, 4.78, 14.39], [-9.93, 3.82, 16.05], [-11.58, 4.78, 17.7], [-9.93, 3.82, 20.95], [-11.58, 4.78, 22.61], [-9.93, 3.82, 24.27], [-11.59, 4.77, 27.52], [-9.93, 3.82, 29.19], [-11.6, 4.77, 30.83], [-11.58, 6.69, 7.8], [-13.24, 7.64, 9.45], [-11.58, 6.69, 11.1], [-13.24, 7.64, 14.39], [-11.58, 6.69, 16.05], [-13.24, 7.64, 17.7], [-11.58, 6.69, 20.95], [-13.24, 7.64, 22.61], [-11.58, 6.69, 24.27], [-13.24, 7.65, 27.52], [-11.59, 6.68, 29.18], [-13.23, 7.64, 30.83], [-4.96, 0.96, 7.8], [-6.62, 1.91, 9.45], [-4.96, 0.95, 11.1], [-6.62, 1.91, 14.39], [-4.96, 0.96, 16.05], [-6.62, 1.91, 17.7], [-4.96, 0.96, 20.95], [-6.62, 1.91, 22.61], [-4.96, 0.96, 24.27], [-6.63, 1.91, 27.54], [-4.97, 0.96, 29.19], [-6.62, 1.91, 30.85], [-6.62, 3.82, 7.8], [-8.27, 4.78, 9.45], [-6.62, 3.82, 11.1], [-8.27, 4.78, 14.39], [-6.62, 3.82, 16.05], [-8.27, 4.78, 17.7], [-6.62, 3.82, 20.95], [-8.27, 4.78, 22.61], [-6.62, 3.82, 24.27], [-8.28, 4.78, 27.53], [-6.63, 3.82, 29.19], [-8.28, 4.78, 30.85], [-8.27, 6.69, 7.8], [-9.93, 7.64, 9.45], [-8.27, 6.69, 11.1], [-9.93, 7.64, 14.39], [-8.27, 6.69, 16.05], [-9.93, 7.64, 17.7], [-8.27, 6.69, 20.95], [-9.93, 7.64, 22.61], [-8.27, 6.69, 24.27], [-9.93, 7.65, 27.53], [-8.28, 6.69, 29.19], [-9.94, 7.64, 30.85], [-9.93, 9.55, 7.8], [-8.27, -0.96, 9.45], [-9.93, 9.55, 11.1], [-8.27, -0.96, 14.39], [-9.93, 9.56, 16.05], [-8.27, -0.96, 17.7], [-9.93, 9.56, 20.95], [-8.27, -0.96, 22.61], [-9.93, 9.56, 24.27], [-8.28, -0.96, 27.54], [-9.93, 9.55, 29.19], [-8.28, -0.96, 30.85], [-1.65, 0.96, 7.8], [-3.31, 1.91, 9.45], [-1.65, 0.95, 11.1], [-3.31, 1.91, 14.39], [-1.66, 0.96, 16.05], [-3.31, 1.91, 17.7], [-1.66, 0.96, 20.95], [-3.31, 1.91, 22.61], [-1.66, 0.96, 24.27], [-3.31, 1.91, 27.54], [-1.66, 0.95, 29.2], [-3.31, 1.91, 30.85], [-3.31, 3.82, 7.8], [-4.96, 4.78, 9.45], [-3.31, 3.82, 11.1], [-4.96, 4.78, 14.39], [-3.31, 3.82, 16.05], [-4.96, 4.78, 17.7], [-3.31, 3.82, 20.95], [-4.96, 4.78, 22.61], [-3.31, 3.82, 24.27], [-4.97, 4.78, 27.54], [-3.31, 3.82, 29.19], [-4.97, 4.78, 30.85], [-4.96, 6.69, 7.8], [-6.62, 7.64, 9.45], [-4.96, 6.69, 11.1], [-6.62, 7.64, 14.39], [-4.96, 6.69, 16.05], [-6.62, 7.64, 17.7], [-4.96, 6.69, 20.95], [-6.62, 7.64, 22.61], [-4.96, 6.69, 24.27], [-6.62, 7.64, 27.53], [-4.97, 6.69, 29.19], [-6.63, 7.64, 30.85], [-6.62, 9.55, 7.8], [-4.96, -0.96, 9.45], [-6.62, 9.55, 11.1], [-4.96, -0.96, 14.39], [-6.62, 9.56, 16.05], [-4.96, -0.96, 17.7], [-6.62, 9.56, 20.95], [-4.96, -0.96, 22.61], [-6.62, 9.56, 24.27], [-4.97, -0.96, 27.53], [-6.62, 9.55, 29.19], [-4.97, -0.95, 30.84], [-9.93, -1.91, 7.8], [-11.58, -0.96, 9.45], [-9.93, -1.91, 11.1], [-11.58, -0.96, 14.39], [-9.93, -1.91, 16.05], [-11.58, -0.96, 17.7], [-9.93, -1.91, 20.95], [-11.58, -0.96, 22.61], [-9.93, -1.91, 24.27], [-11.59, -0.96, 27.54], [-9.93, -1.91, 29.19], [-11.59, -0.96, 30.85], [-11.58, 0.96, 7.8], [-1.65, 4.78, 9.45], [-11.58, 0.95, 11.1], [-1.66, 4.78, 14.39], [-11.58, 0.96, 16.05], [-1.66, 4.78, 17.7], [-11.58, 0.96, 20.95], [-1.66, 4.78, 22.61], [-11.58, 0.96, 24.27], [-1.66, 4.77, 27.53], [-11.59, 0.95, 29.19], [-1.66, 4.78, 30.85], [-13.24, 3.82, 7.8], [-3.31, 7.64, 9.45], [-13.24, 3.82, 11.1], [-3.31, 7.64, 14.39], [-13.24, 3.82, 16.05], [-3.31, 7.64, 17.7], [-13.24, 3.82, 20.95], [-3.31, 7.64, 22.61], [-13.24, 3.82, 24.27], [-3.32, 7.64, 27.53], [-13.25, 3.82, 29.18], [-3.31, 7.65, 30.84], [-3.31, 9.55, 7.8], [-4.96, 10.51, 9.45], [-3.31, 9.55, 11.1], [-4.96, 10.51, 14.39], [-3.31, 9.56, 16.05], [-4.96, 10.51, 17.7], [-3.31, 9.56, 20.95], [-4.96, 10.51, 22.61], [-3.31, 9.56, 24.27], [-4.97, 10.51, 27.53], [-3.31, 9.56, 29.19], [-4.97, 10.5, 30.85], [-9.06, -0.43, 52.69], [-6.83, 3.31, 52.59], [-7.67, -1.02, 50.69], [-8.22, 3.95, 50.6], [-5.0, 2.11, 51.18], [-7.69, 6.26, 49.59], [-11.52, 8.14, 49.56], [-9.78, 2.38, 49.35], [-6.1, 0.51, 49.34], [-5.89, 5.05, 47.98], [-4.2, -0.72, 47.99], [-9.61, 7.19, 47.99], [-8.92, -0.22, 46.55], [-6.98, 3.11, 46.52], [-8.47, 8.92, 46.39], [-10.7, 5.43, 46.37], [-7.13, -1.43, 44.99], [-8.75, 4.32, 44.98], [-5.05, 2.16, 44.99], [-7.68, 6.23, 43.54], [-11.54, 8.13, 43.52], [-9.71, 2.47, 43.39], [-6.15, 0.42, 43.37], [-5.89, 5.02, 41.98], [-4.2, -0.7, 41.98], [-9.6, 7.18, 41.99], [-8.92, -0.22, 40.54], [-6.98, 3.11, 40.52], [-8.47, 8.92, 40.39], [-10.7, 5.43, 40.37], [-7.13, -1.39, 39.0], [-8.75, 4.3, 38.97], [-5.04, 2.17, 38.99], [-7.79, 6.28, 37.58], [-11.4, 8.1, 37.55], [-9.72, 2.46, 37.34], [-6.15, 0.45, 37.31], [-5.68, 5.57, 36.27], [-7.74, 10.22, 36.33], [-9.6, 7.11, 35.75], [-8.6, 9.03, 34.3], [-10.56, 5.32, 34.25], [-3.27, 1.01, 52.69], [-12.62, 1.88, 52.59], [-1.88, 0.41, 50.69], [-2.42, 5.39, 50.6], [-10.79, 0.67, 51.18], [-13.48, 4.83, 49.59], [-5.73, 9.57, 49.56], [-3.99, 3.82, 49.35], [-11.89, -0.93, 49.34], [-11.69, 3.61, 47.98], [-9.99, -2.15, 47.99], [-3.82, 8.62, 47.99], [-3.13, 1.21, 46.55], [-12.78, 1.68, 46.52], [-14.26, 7.49, 46.39], [-4.91, 6.87, 46.37], [-1.34, 0.0, 44.99], [-2.96, 5.75, 44.98], [-10.84, 0.73, 44.99], [-13.47, 4.8, 43.54], [-5.74, 9.56, 43.52], [-3.92, 3.91, 43.39], [-11.94, -1.02, 43.37], [-11.68, 3.59, 41.98], [-9.99, -2.13, 41.98], [-3.81, 8.61, 41.99], [-3.13, 1.21, 40.54], [-12.78, 1.68, 40.52], [-14.26, 7.49, 40.39], [-4.91, 6.87, 40.37], [-1.34, 0.04, 38.99], [-2.96, 5.73, 38.97], [-10.83, 0.74, 38.98], [-13.6, 4.84, 37.56], [-5.62, 9.53, 37.56], [-3.93, 3.89, 37.35], [-11.94, -0.98, 37.32], [-11.47, 4.16, 36.27], [-13.54, 8.77, 36.34], [-3.84, 8.52, 35.74], [-14.44, 7.6, 34.32], [-4.77, 6.71, 34.23]], "largest_force_eV_per_A": 0.026}, "notes_on_the_results": {"warnings": ["ZnAl₂Te₄'s bare levels, and so the dipole, are those of its partly filled plane, and may be far from a real surface's. So may the line-up, where the crystals hardly bond."]}, "run_times": ["structure search with the learned potential PET-MAD and D3 (264 atoms): 451 s on 16 vCPUs (AMD EPYC).", "r²SCAN+rVV10 potentials and edges of a bulk crystal in our DFT code, 2 runs (6 to 7 atoms): 5 to 11 s each on 16 vCPUs (AMD EPYC, Intel Xeon).", "HSE06 band edges of a bulk crystal in our DFT code, 2 runs (6 to 7 atoms): 9 s each on 16 vCPUs (AMD EPYC).", "r²SCAN+rVV10 relaxation of a slab in our DFT code (264 atoms): 744 s on 60 vCPUs (Intel Xeon).", "r²SCAN+rVV10 single point of a slab in our DFT code (264 atoms): 278 s on 60 vCPUs (AMD EPYC).", "r²SCAN+rVV10 relaxation of a slab in our DFT code, 2 runs (84 to 180 atoms): 119 to 524 s each on 16 vCPUs (AMD EPYC).", "r²SCAN+rVV10 single point of a slab in our DFT code, 2 runs (84 to 180 atoms): 54 to 303 s each on 16 vCPUs (AMD EPYC).", "r²SCAN+rVV10 relaxation of a slab in our DFT code, with no result as it stopped with an error, 2 runs: 535 to 556 s each on 16 vCPUs (Intel Xeon).", "r²SCAN+rVV10 single point of a slab in our DFT code, with no result as it stopped with an error, 2 runs: 431 to 526 s each on 16 vCPUs (Intel Xeon)."]}